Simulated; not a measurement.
{"series": "Thermal ALD on Ir(111) from Ir(MeCp)(cod)", "what_changes": "the co-reactant", "about": "These values are gathered from the members' own records, and the series may have further members that aren't given here. A pair of members is compared in the methods that have both. The methods disagree on it if two put it in opposite orders, each by more than any stated margin, and it's otherwise too close to tell if one is within that margin. Signs are counted likewise. A percentage is null where the mean size is within the margin. Agreement between methods doesn't show that they're right.", "quantities": [{"quantity": "the lowest temperature at which the film grows, limited or not, in K", "methods_and_checks": ["Our own mean-field simulations of thermal ALD on one face of the film, every 25 °C from 50 to 650 °C, with rate constants from plane-wave DFT: rev-vdW-DF2's structures and vibrations, and each functional's single points. Doses are 10 Pa of the precursor for 2 s and 100 Pa of each co-reactant for 10 s. optB88-vdW is close kin to rev-vdW-DF2, and RPBE has no dispersion, which can give a molecule a false barrier to landing. The model has only the film's own surface and buries free carbon only where a quantity says so, so it can miss the decomposition that ends a real window. It assumes that by-products never return, so that an uphill cycle can run, that a dose of Si or B limits itself, and that just one layer of a compound film can react in a cycle, and mixes freely. It also assumes that H and a co-reactant's own species don't crowd the precursor's, though in DFT's layers they do. Many windows rest on that, so a note gives rev-vdW-DF2's value with shared crowding where it differs. Each cycle has its own list of steps, whose choice can change a carbon-bearing precursor's growth hundreds of times, and decide whether there is any. A full layer can jam, since a step's products need their whole size in it, which can give a false lack of growth. Growth can be very sensitive to those sizes: making one residue 7% smaller cut one cycle's a hundredfold, and giving fragments that differ only in H their own sizes, in place of one, moved some onsets by over 200 K, in several functionals alike. Growth counts as the film's where it's near its composition, the precursor doesn't go on depositing with its residues, and no one foreign solid stays favoured, with over one atom a nm² of its foreign elements on the face, through all the doses (in unlimited growth, the precursor's) of the last cycle, or of most of the last ones where they swing. One usually is after some dose, so a real film may be impure. Growth doesn't count as self-limited where a longer dose of the precursor, or of a co-reactant with Al or Zn, was found to raise the deposit steeply, to several layers. All four functionals put every checked deposition from a halide, a carbonyl or RuO4 too far uphill, by about half of its enthalpy's mean size, so a lack of growth, or etching, may be false even where they agree. This model missed our pass mark against published processes (70% of each outcome right, and temperatures within 50 K, better than guessing their median and 75% in order). So did an earlier version, whose cases guided its changes. It ran at its own doses, on flat faces, and is fitted to no case, but wasn't built blind to any. Growth counted, self-limited or not, at any temperature that the paper tried, unless one foreign solid stayed favoured. The figures are rev-vdW-DF2's. Its new cases are too few for a pass. Of 6 processes that grew the metal, it grew it in 3, but all of those are just old cases with one more dose. In 6 that grew an oxide or a nitride, it grew no metal, but nothing else either. For 7 precursors, its temperatures of decomposition were a mean 219 K from the published ones (42% of the absolute temperature; +162 K with its sign), or 120 K (23%; +40 K) if their carbon can become graphite, against 85 K for guessing their median. Many of the published ones are only upper bounds, and one is disputed. On the old cases, which are no test of the changes, it grew the metal in 19 of the 24 that did (RPBE in 4, and rev-vdW-DF2 in 2 if every adsorbate crowds every other), and wrongly in 3 of the 11 that didn't. It was off by 78 K (16%; +58 K) in 18 lowest reported temperatures of growth, against 47 K for guessing, and by 267 K (50%; +255 K) in 8 of decomposition, or 126 K (24%; +37 K) with graphite, against 86 K. Temperatures outside 50 to 650 °C count as those ends, and without graphite 9 of the 15 precursors didn't decompose below 650 °C. Most of the processes that grew the metal burn the ligands of Ru, Rh or Ir, and none confirms the model's growth from a chloride, or of a silicide or an aluminide. The model also missed our pass mark on published processes for Co, Cu, Ni, Pt, W and four nitrides, with no silicide or aluminide among them. They were listed beforehand, but the model was then changed after runs on closely related cycles, and a few weren't calculated. In rev-vdW-DF2 it grew the metal in 13 of 15 that did (7 if every adsorbate crowds every other, and 4 in RPBE), though two of those were only a Cu precursor's own decomposition. The count stayed at 13 until more of nitrogen's steps were added, which made it 14, but that came after these results had been seen, so the gain is no test. It grew the metal in just 2 of 12 more that had been set aside as poorer tests. It grew a conducting nitride in 2 of 10 that did, and only from 450 °C. Of 28 that gave an oxide, another nitride or nothing, it wrongly grew the conductor in 11 (4 with that crowding), and nothing in 14. With O₂ or O₃ as the only co-reactant, all 12 processes of Co, Cu, Ni and W really gave oxides, but it gave the metal in 7. It was off by a mean 122 K (23% of the absolute temperature; +89 K with its sign) in 11 lowest reported temperatures of growth, most of all on the nitrides, against 79 K for guessing their median. In 11 temperatures of decomposition, many only bounds and none on Cu or Ni, it was off by 264 K (51%; +264 K), or 135 K (26%; +84 K) with graphite, against 66 K. Those figures count as 650 °C the 2 that didn't grow below that, and the 7 that didn't decompose (1 with graphite)."], "members": [{"member": "(CH3)2NNH2", "note": "None up to 923 K in rev-vdW-DF2, r²SCAN+rVV10, optB88-vdW and RPBE. With shared crowding, 798 K. The cycles already deposit from 773 K in rev-vdW-DF2 (solid C) and 798 K in r²SCAN+rVV10 (solid C), and only the favouring of that solid keeps this from counting. How much of it would form wasn't calculated. The precursor's carbon has no sink in the model's main runs, so any that stays shuts the face, and limits the growth by assumption. A lack of deposition by the precursor alone, or a window's upper end, is therefore no sign that it's stable. In the other limit, if its carbon can also become graphite with no barrier, which may be too easy, the precursor alone first goes on depositing at 400 °C in rev-vdW-DF2. Only bare C atoms and chains become graphite, so any other fragments can jam the face, and delay that by over 100 K. "}, {"member": "(CH3)3CNH2", "note": "None up to 923 K in rev-vdW-DF2, r²SCAN+rVV10, optB88-vdW and RPBE. The precursor's carbon has no sink in the model's main runs, so any that stays shuts the face, and limits the growth by assumption. A lack of deposition by the precursor alone, or a window's upper end, is therefore no sign that it's stable. In the other limit, if its carbon can also become graphite with no barrier, which may be too easy, the precursor alone first goes on depositing at 400 °C in rev-vdW-DF2. Only bare C atoms and chains become graphite, so any other fragments can jam the face, and delay that by over 100 K."}, {"member": "CH3CH(CH3)OH", "note": "None up to 923 K in rev-vdW-DF2, r²SCAN+rVV10, optB88-vdW and RPBE. The precursor's carbon has no sink in the model's main runs, so any that stays shuts the face, and limits the growth by assumption. A lack of deposition by the precursor alone, or a window's upper end, is therefore no sign that it's stable. In the other limit, if its carbon can also become graphite with no barrier, which may be too easy, the precursor alone first goes on depositing at 400 °C in rev-vdW-DF2. Only bare C atoms and chains become graphite, so any other fragments can jam the face, and delay that by over 100 K."}, {"member": "CH3CH2I and then H2", "note": "None up to 923 K in rev-vdW-DF2, optB88-vdW and RPBE. The cycles already deposit from 673 K in rev-vdW-DF2 (solid C) and 648 K in optB88-vdW (solid C), and only the favouring of that solid keeps this from counting. How much of it would form wasn't calculated. The precursor's carbon has no sink in the model's main runs, so any that stays shuts the face, and limits the growth by assumption. A lack of deposition by the precursor alone, or a window's upper end, is therefore no sign that it's stable. In the other limit, if its carbon can also become graphite with no barrier, which may be too easy, the precursor alone first goes on depositing at 400 °C in rev-vdW-DF2. Only bare C atoms and chains become graphite, so any other fragments can jam the face, and delay that by over 100 K. At 325 °C in r²SCAN+rVV10 the cycles don't settle, but swing, and their mean is given. Such swings need the model's uniform layer, and may not be real.", "r²SCAN+rVV10": 623.0}, {"member": "CH3CH2OH", "note": "None up to 923 K in rev-vdW-DF2, r²SCAN+rVV10, optB88-vdW and RPBE. The precursor's carbon has no sink in the model's main runs, so any that stays shuts the face, and limits the growth by assumption. A lack of deposition by the precursor alone, or a window's upper end, is therefore no sign that it's stable. In the other limit, if its carbon can also become graphite with no barrier, which may be too easy, the precursor alone first goes on depositing at 400 °C in rev-vdW-DF2. Only bare C atoms and chains become graphite, so any other fragments can jam the face, and delay that by over 100 K."}, {"member": "CH3OH", "note": "None up to 923 K in rev-vdW-DF2, r²SCAN+rVV10, optB88-vdW and RPBE. The precursor's carbon has no sink in the model's main runs, so any that stays shuts the face, and limits the growth by assumption. A lack of deposition by the precursor alone, or a window's upper end, is therefore no sign that it's stable. In the other limit, if its carbon can also become graphite with no barrier, which may be too easy, the precursor alone first goes on depositing at 400 °C in rev-vdW-DF2. Only bare C atoms and chains become graphite, so any other fragments can jam the face, and delay that by over 100 K."}, {"member": "H2", "note": "None up to 923 K in rev-vdW-DF2 and RPBE. The cycles already deposit from 648 K in rev-vdW-DF2 (solid C) and 648 K in optB88-vdW (solid C), and only the favouring of that solid keeps this from counting. How much of it would form wasn't calculated. The precursor's carbon has no sink in the model's main runs, so any that stays shuts the face, and limits the growth by assumption. A lack of deposition by the precursor alone, or a window's upper end, is therefore no sign that it's stable. In the other limit, if its carbon can also become graphite with no barrier, which may be too easy, the precursor alone first goes on depositing at 400 °C in rev-vdW-DF2. Only bare C atoms and chains become graphite, so any other fragments can jam the face, and delay that by over 100 K.", "r²SCAN+rVV10": 598.0, "optB88-vdW": 923.0}, {"member": "H2O", "note": "None up to 923 K in RPBE. With shared crowding, 723 K. The cycles already deposit from 723 K in rev-vdW-DF2 (solid C), and only the favouring of that solid keeps this from counting. How much of it would form wasn't calculated. The precursor's carbon has no sink in the model's main runs, so any that stays shuts the face, and limits the growth by assumption. A lack of deposition by the precursor alone, or a window's upper end, is therefore no sign that it's stable. In the other limit, if its carbon can also become graphite with no barrier, which may be too easy, the precursor alone first goes on depositing at 400 °C in rev-vdW-DF2. Only bare C atoms and chains become graphite, so any other fragments can jam the face, and delay that by over 100 K. At 375 °C in rev-vdW-DF2; 425 °C in r²SCAN+rVV10 the cycles don't settle, but swing, and their mean is given. Such swings need the model's uniform layer, and may not be real.", "rev-vdW-DF2": 773.0, "r²SCAN+rVV10": 698.0, "optB88-vdW": 723.0}, {"member": "H2O2", "note": "None up to 923 K in RPBE. With shared crowding, none. The cycles already deposit from 573 K in r²SCAN+rVV10 (solid IrO2), and only the favouring of that solid keeps this from counting. How much of it would form wasn't calculated. At 325 °C rev-vdW-DF2 favours solid C after Ir(MeCp)(cod), by 0.92 eV an atom; and IrO2 after H2O2, by 0.41 eV an atom. The model keeps such atoms on top, for another dose to remove, so a real film may be less pure, or that solid. The precursor's carbon has no sink in the model's main runs, so any that stays shuts the face, and limits the growth by assumption. A lack of deposition by the precursor alone, or a window's upper end, is therefore no sign that it's stable. In the other limit, if its carbon can also become graphite with no barrier, which may be too easy, the precursor alone first goes on depositing at 400 °C in rev-vdW-DF2. Only bare C atoms and chains become graphite, so any other fragments can jam the face, and delay that by over 100 K. IrO2 or IrO3 leaves as fast as its vapour pressure in the model allows at 325 to 600 and 650 °C in rev-vdW-DF2; 500 to 650 °C in r²SCAN+rVV10; 325 to 650 °C in optB88-vdW. That rate is an upper bound, and the pressure can be several powers of ten off, so any etching, onset or end of growth there is unsure. Up to 400 °C the film is etched as IrO3 in only some functionals (375 to 400 °C in rev-vdW-DF2; 400 °C in optB88-vdW; 100 to 400 °C in RPBE), so that may be their error. At 100 °C that gas's vapour pressure is about 1e-16 Pa in rev-vdW-DF2, 1e-25 Pa in r²SCAN+rVV10, 1e-17 Pa in optB88-vdW and 1e3 Pa in RPBE.", "rev-vdW-DF2": 573.0, "r²SCAN+rVV10": 598.0, "optB88-vdW": 573.0}, {"member": "HCHO", "note": "None up to 923 K in rev-vdW-DF2, r²SCAN+rVV10, optB88-vdW and RPBE. The precursor's carbon has no sink in the model's main runs, so any that stays shuts the face, and limits the growth by assumption. A lack of deposition by the precursor alone, or a window's upper end, is therefore no sign that it's stable. In the other limit, if its carbon can also become graphite with no barrier, which may be too easy, the precursor alone first goes on depositing at 400 °C in rev-vdW-DF2. Only bare C atoms and chains become graphite, so any other fragments can jam the face, and delay that by over 100 K."}, {"member": "HCOOH", "note": "None up to 923 K in RPBE. With shared crowding, 723 K. The cycles already deposit from 748 K in r²SCAN+rVV10 (solid C), and only the favouring of that solid keeps this from counting. How much of it would form wasn't calculated. At 525 °C rev-vdW-DF2 favours solid C after Ir(MeCp)(cod), by 0.93 eV an atom. The model keeps such atoms on top, for another dose to remove, so a real film may be less pure, or that solid. The precursor's carbon has no sink in the model's main runs, so any that stays shuts the face, and limits the growth by assumption. A lack of deposition by the precursor alone, or a window's upper end, is therefore no sign that it's stable. In the other limit, if its carbon can also become graphite with no barrier, which may be too easy, the precursor alone first goes on depositing at 400 °C in rev-vdW-DF2. Only bare C atoms and chains become graphite, so any other fragments can jam the face, and delay that by over 100 K. ", "rev-vdW-DF2": 798.0, "r²SCAN+rVV10": 898.0, "optB88-vdW": 748.0}, {"member": "HI and then H2", "note": "None up to 923 K in rev-vdW-DF2 and RPBE. With shared crowding, 848 K. The cycles already deposit from 648 K in rev-vdW-DF2 (solid C) and 648 K in optB88-vdW (solid C), and only the favouring of that solid keeps this from counting. How much of it would form wasn't calculated. The precursor's carbon has no sink in the model's main runs, so any that stays shuts the face, and limits the growth by assumption. A lack of deposition by the precursor alone, or a window's upper end, is therefore no sign that it's stable. In the other limit, if its carbon can also become graphite with no barrier, which may be too easy, the precursor alone first goes on depositing at 400 °C in rev-vdW-DF2. Only bare C atoms and chains become graphite, so any other fragments can jam the face, and delay that by over 100 K.", "r²SCAN+rVV10": 598.0, "optB88-vdW": 898.0}, {"member": "N2H4", "note": "None up to 923 K in RPBE. With shared crowding, 848 K. The cycles already deposit from 673 K in r²SCAN+rVV10 (solid C) and 698 K in optB88-vdW (solid C), and only the favouring of that solid keeps this from counting. How much of it would form wasn't calculated. At 375 °C, in most or all of the last cycles, rev-vdW-DF2 favours solid C after Ir(MeCp)(cod), by 0.69 eV an atom. The model keeps such atoms on top, for another dose to remove, so a real film may be less pure, or that solid. The precursor's carbon has no sink in the model's main runs, so any that stays shuts the face, and limits the growth by assumption. A lack of deposition by the precursor alone, or a window's upper end, is therefore no sign that it's stable. In the other limit, if its carbon can also become graphite with no barrier, which may be too easy, the precursor alone first goes on depositing at 400 °C in rev-vdW-DF2. Only bare C atoms and chains become graphite, so any other fragments can jam the face, and delay that by over 100 K. At 375 to 400 °C in rev-vdW-DF2; 400 °C in r²SCAN+rVV10; 400 °C in optB88-vdW the cycles don't settle, but swing, and their mean is given. Such swings need the model's uniform layer, and may not be real. Near or below the simulated amounts of NH*, DFT's layers rebuild the face or react, so their saturation is unsure, and a real face may go on reacting.", "rev-vdW-DF2": 648.0, "r²SCAN+rVV10": 698.0, "optB88-vdW": 723.0}, {"member": "N2O", "note": "None up to 923 K in RPBE. With shared crowding, none. The cycles already deposit from 573 K in rev-vdW-DF2 (solid C), 598 K in r²SCAN+rVV10 (solid C) and 573 K in optB88-vdW (solid C), and only the favouring of that solid keeps this from counting. How much of it would form wasn't calculated. At 350 °C rev-vdW-DF2 favours solid C after Ir(MeCp)(cod), by 0.85 eV an atom; and IrO2 after N2O, by 0.17 eV an atom. The model keeps such atoms on top, for another dose to remove, so a real film may be less pure, or that solid. The precursor's carbon has no sink in the model's main runs, so any that stays shuts the face, and limits the growth by assumption. A lack of deposition by the precursor alone, or a window's upper end, is therefore no sign that it's stable. In the other limit, if its carbon can also become graphite with no barrier, which may be too easy, the precursor alone first goes on depositing at 400 °C in rev-vdW-DF2. Only bare C atoms and chains become graphite, so any other fragments can jam the face, and delay that by over 100 K. IrO3 leaves as fast as its vapour pressure in the model allows at 350 to 400 °C in rev-vdW-DF2; 500 to 625 °C in r²SCAN+rVV10; 350 to 475 °C in optB88-vdW. That rate is an upper bound, and the pressure can be several powers of ten off, so any etching, onset or end of growth there is unsure. Up to 400 °C the film is etched as IrO3 in only some functionals (400 °C in rev-vdW-DF2; 400 °C in optB88-vdW; 350 to 400 °C in RPBE), so that may be their error. At 350 °C that gas's vapour pressure is about 1e-5 Pa in rev-vdW-DF2, 1e-10 Pa in r²SCAN+rVV10, 1e-6 Pa in optB88-vdW and 1e6 Pa in RPBE.", "rev-vdW-DF2": 598.0, "r²SCAN+rVV10": 623.0, "optB88-vdW": 598.0}, {"member": "NH3", "note": "None up to 923 K in RPBE. The cycles already deposit from 698 K in r²SCAN+rVV10 (solid C), and only the favouring of that solid keeps this from counting. How much of it would form wasn't calculated. At 500 °C, in most or all of the last cycles, rev-vdW-DF2 favours solid C after Ir(MeCp)(cod), by 1.19 eV an atom. The model keeps such atoms on top, for another dose to remove, so a real film may be less pure, or that solid. The precursor's carbon has no sink in the model's main runs, so any that stays shuts the face, and limits the growth by assumption. A lack of deposition by the precursor alone, or a window's upper end, is therefore no sign that it's stable. In the other limit, if its carbon can also become graphite with no barrier, which may be too easy, the precursor alone first goes on depositing at 400 °C in rev-vdW-DF2. Only bare C atoms and chains become graphite, so any other fragments can jam the face, and delay that by over 100 K. At 500 °C in rev-vdW-DF2; 575 °C in r²SCAN+rVV10 the cycles don't settle, but swing, and their mean is given. Such swings need the model's uniform layer, and may not be real.", "rev-vdW-DF2": 773.0, "r²SCAN+rVV10": 848.0, "optB88-vdW": 748.0}, {"member": "NH3 and then H2", "note": "None up to 923 K in RPBE. With shared crowding, 773 K. The cycles already deposit from 648 K in rev-vdW-DF2 (solid C) and 598 K in optB88-vdW (solid C), and only the favouring of that solid keeps this from counting. How much of it would form wasn't calculated. At 400 °C, in most or all of the last cycles, rev-vdW-DF2 favours solid C after Ir(MeCp)(cod), by 0.86 eV an atom. The model keeps such atoms on top, for another dose to remove, so a real film may be less pure, or that solid. The precursor's carbon has no sink in the model's main runs, so any that stays shuts the face, and limits the growth by assumption. A lack of deposition by the precursor alone, or a window's upper end, is therefore no sign that it's stable. In the other limit, if its carbon can also become graphite with no barrier, which may be too easy, the precursor alone first goes on depositing at 400 °C in rev-vdW-DF2. Only bare C atoms and chains become graphite, so any other fragments can jam the face, and delay that by over 100 K. At 400 °C in rev-vdW-DF2; 400 °C in optB88-vdW the cycles don't settle, but swing, and their mean is given. Such swings need the model's uniform layer, and may not be real.", "rev-vdW-DF2": 673.0, "r²SCAN+rVV10": 598.0, "optB88-vdW": 673.0}, {"member": "O2", "note": "None up to 923 K in RPBE. With shared crowding, none. The cycles already deposit from 573 K in r²SCAN+rVV10 (solid IrO2), and only the favouring of that solid keeps this from counting. How much of it would form wasn't calculated. At 325 °C rev-vdW-DF2 favours solid C after Ir(MeCp)(cod), by 0.91 eV an atom; and IrO2 after O2, by 0.40 eV an atom. The model keeps such atoms on top, for another dose to remove, so a real film may be less pure, or that solid. The precursor's carbon has no sink in the model's main runs, so any that stays shuts the face, and limits the growth by assumption. A lack of deposition by the precursor alone, or a window's upper end, is therefore no sign that it's stable. In the other limit, if its carbon can also become graphite with no barrier, which may be too easy, the precursor alone first goes on depositing at 400 °C in rev-vdW-DF2. Only bare C atoms and chains become graphite, so any other fragments can jam the face, and delay that by over 100 K. IrO2 or IrO3 leaves as fast as its vapour pressure in the model allows at 325 to 650 °C in rev-vdW-DF2; 500 to 650 °C in r²SCAN+rVV10; 325 to 650 °C in optB88-vdW. That rate is an upper bound, and the pressure can be several powers of ten off, so any etching, onset or end of growth there is unsure. Up to 400 °C the film is etched as IrO3 in only some functionals (375 to 400 °C in rev-vdW-DF2; 400 °C in optB88-vdW; 50 to 400 °C in RPBE), so that may be their error. At 50 °C that gas's vapour pressure is about 1e-21 Pa in rev-vdW-DF2, 1e-30 Pa in r²SCAN+rVV10, 1e-22 Pa in optB88-vdW and 1e2 Pa in RPBE.", "rev-vdW-DF2": 573.0, "r²SCAN+rVV10": 598.0, "optB88-vdW": 573.0}, {"member": "O2 and then CH3OH", "note": "None up to 923 K in optB88-vdW and RPBE. With shared crowding, none. At 325 °C rev-vdW-DF2 favours solid C after Ir(MeCp)(cod), by 0.78 eV an atom; and IrO2 after O2, by 0.40 eV an atom; and C after CH3OH, by 0.61 eV an atom. The model keeps such atoms on top, for another dose to remove, so a real film may be less pure, or that solid. The precursor's carbon has no sink in the model's main runs, so any that stays shuts the face, and limits the growth by assumption. A lack of deposition by the precursor alone, or a window's upper end, is therefore no sign that it's stable. In the other limit, if its carbon can also become graphite with no barrier, which may be too easy, the precursor alone first goes on depositing at 400 °C in rev-vdW-DF2. Only bare C atoms and chains become graphite, so any other fragments can jam the face, and delay that by over 100 K. IrO2 or IrO3 leaves as fast as its vapour pressure in the model allows at 325 to 650 °C in rev-vdW-DF2; 500 to 650 °C in r²SCAN+rVV10; 325 to 650 °C in optB88-vdW. That rate is an upper bound, and the pressure can be several powers of ten off, so any etching, onset or end of growth there is unsure. Up to 400 °C the film is etched as IrO3 in only some functionals (350 to 400 °C in rev-vdW-DF2; 375 to 400 °C in optB88-vdW; 50 to 400 °C in RPBE), so that may be their error. At 50 °C that gas's vapour pressure is about 1e-21 Pa in rev-vdW-DF2, 1e-30 Pa in r²SCAN+rVV10, 1e-22 Pa in optB88-vdW and 1e2 Pa in RPBE.", "rev-vdW-DF2": 573.0, "r²SCAN+rVV10": 573.0}, {"member": "O2 and then H2", "note": "None up to 923 K in RPBE. With shared crowding, none. At 325 °C rev-vdW-DF2 favours solid C after Ir(MeCp)(cod), by 0.84 eV an atom; and IrO2 after O2, by 0.40 eV an atom. The model keeps such atoms on top, for another dose to remove, so a real film may be less pure, or that solid. The precursor's carbon has no sink in the model's main runs, so any that stays shuts the face, and limits the growth by assumption. A lack of deposition by the precursor alone, or a window's upper end, is therefore no sign that it's stable. In the other limit, if its carbon can also become graphite with no barrier, which may be too easy, the precursor alone first goes on depositing at 400 °C in rev-vdW-DF2. Only bare C atoms and chains become graphite, so any other fragments can jam the face, and delay that by over 100 K. IrO2 or IrO3 leaves as fast as its vapour pressure in the model allows at 325 to 650 °C in rev-vdW-DF2; 500 to 650 °C in r²SCAN+rVV10; 325 to 650 °C in optB88-vdW. That rate is an upper bound, and the pressure can be several powers of ten off, so any etching, onset or end of growth there is unsure. Up to 400 °C the film is etched as IrO3 in only some functionals (375 to 400 °C in rev-vdW-DF2; 400 °C in optB88-vdW; 50 to 400 °C in RPBE), so that may be their error. At 50 °C that gas's vapour pressure is about 1e-21 Pa in rev-vdW-DF2, 1e-30 Pa in r²SCAN+rVV10, 1e-22 Pa in optB88-vdW and 1e2 Pa in RPBE.", "rev-vdW-DF2": 548.0, "r²SCAN+rVV10": 548.0, "optB88-vdW": 548.0}, {"member": "O2 and then NH3", "note": "None up to 923 K in RPBE. With shared crowding, none. The cycles already deposit from 573 K in r²SCAN+rVV10 (solid C), and only the favouring of that solid keeps this from counting. How much of it would form wasn't calculated. At 325 °C rev-vdW-DF2 favours solid C after Ir(MeCp)(cod), by 0.84 eV an atom; and IrO2 after O2, by 0.40 eV an atom. The model keeps such atoms on top, for another dose to remove, so a real film may be less pure, or that solid. The precursor's carbon has no sink in the model's main runs, so any that stays shuts the face, and limits the growth by assumption. A lack of deposition by the precursor alone, or a window's upper end, is therefore no sign that it's stable. In the other limit, if its carbon can also become graphite with no barrier, which may be too easy, the precursor alone first goes on depositing at 400 °C in rev-vdW-DF2. Only bare C atoms and chains become graphite, so any other fragments can jam the face, and delay that by over 100 K. IrO2 or IrO3 leaves as fast as its vapour pressure in the model allows at 325 to 650 °C in rev-vdW-DF2; 500 to 650 °C in r²SCAN+rVV10; 325 to 650 °C in optB88-vdW. That rate is an upper bound, and the pressure can be several powers of ten off, so any etching, onset or end of growth there is unsure. Up to 400 °C the film is etched as IrO3 in only some functionals (375 to 400 °C in rev-vdW-DF2; 400 °C in optB88-vdW; 50 to 400 °C in RPBE), so that may be their error. At 50 °C that gas's vapour pressure is about 1e-21 Pa in rev-vdW-DF2, 1e-30 Pa in r²SCAN+rVV10, 1e-22 Pa in optB88-vdW and 1e2 Pa in RPBE.", "rev-vdW-DF2": 573.0, "r²SCAN+rVV10": 598.0, "optB88-vdW": 573.0}, {"member": "O3", "note": "None up to 923 K in RPBE. With shared crowding, none. At 350 °C rev-vdW-DF2 favours solid C after Ir(MeCp)(cod), by 0.85 eV an atom; and IrO2 after O3, by 0.95 eV an atom. The model keeps such atoms on top, for another dose to remove, so a real film may be less pure, or that solid. The precursor's carbon has no sink in the model's main runs, so any that stays shuts the face, and limits the growth by assumption. A lack of deposition by the precursor alone, or a window's upper end, is therefore no sign that it's stable. In the other limit, if its carbon can also become graphite with no barrier, which may be too easy, the precursor alone first goes on depositing at 400 °C in rev-vdW-DF2. Only bare C atoms and chains become graphite, so any other fragments can jam the face, and delay that by over 100 K. IrO2 or IrO3 leaves as fast as its vapour pressure in the model allows at 325 to 350 and 425 to 650 °C in rev-vdW-DF2; 500 to 650 °C in r²SCAN+rVV10; 325 to 650 °C in optB88-vdW. That rate is an upper bound, and the pressure can be several powers of ten off, so any etching, onset or end of growth there is unsure. Up to 400 °C the film is etched as IrO3 in only some functionals (400 °C in rev-vdW-DF2; 400 °C in optB88-vdW; 50 to 400 °C in RPBE), so that may be their error. At 50 °C that gas's vapour pressure is about 1e-21 Pa in rev-vdW-DF2, 1e-30 Pa in r²SCAN+rVV10, 1e-22 Pa in optB88-vdW and 1e2 Pa in RPBE. Near or below the simulated amounts of O*, DFT's layers rebuild the face or react, so their saturation is unsure, and a real face may go on reacting.", "rev-vdW-DF2": 573.0, "r²SCAN+rVV10": 598.0, "optB88-vdW": 573.0}, {"member": "O3 and then H2", "note": "None up to 923 K in RPBE. With shared crowding, none. At 325 °C rev-vdW-DF2 favours solid C after Ir(MeCp)(cod), by 0.84 eV an atom; and IrO2 after O3, by 0.97 eV an atom. The model keeps such atoms on top, for another dose to remove, so a real film may be less pure, or that solid. The precursor's carbon has no sink in the model's main runs, so any that stays shuts the face, and limits the growth by assumption. A lack of deposition by the precursor alone, or a window's upper end, is therefore no sign that it's stable. In the other limit, if its carbon can also become graphite with no barrier, which may be too easy, the precursor alone first goes on depositing at 400 °C in rev-vdW-DF2. Only bare C atoms and chains become graphite, so any other fragments can jam the face, and delay that by over 100 K. IrO2 or IrO3 leaves as fast as its vapour pressure in the model allows at 325 to 350 and 425 to 650 °C in rev-vdW-DF2; 500 to 650 °C in r²SCAN+rVV10; 325 to 650 °C in optB88-vdW. That rate is an upper bound, and the pressure can be several powers of ten off, so any etching, onset or end of growth there is unsure. Up to 400 °C the film is etched as IrO3 in only some functionals (400 °C in rev-vdW-DF2; 400 °C in optB88-vdW; 50 to 400 °C in RPBE), so that may be their error. At 50 °C that gas's vapour pressure is about 1e-21 Pa in rev-vdW-DF2, 1e-30 Pa in r²SCAN+rVV10, 1e-22 Pa in optB88-vdW and 1e2 Pa in RPBE.", "rev-vdW-DF2": 548.0, "r²SCAN+rVV10": 548.0, "optB88-vdW": 548.0}, {"member": "chd", "note": "None up to 923 K in rev-vdW-DF2, r²SCAN+rVV10, optB88-vdW and RPBE. The precursor's carbon has no sink in the model's main runs, so any that stays shuts the face, and limits the growth by assumption. A lack of deposition by the precursor alone, or a window's upper end, is therefore no sign that it's stable. In the other limit, if its carbon can also become graphite with no barrier, which may be too easy, the precursor alone first goes on depositing at 400 °C in rev-vdW-DF2. Only bare C atoms and chains become graphite, so any other fragments can jam the face, and delay that by over 100 K."}], "agreement": {"margin": 25.0, "all methods": {"on_each_member's_sign": {"agree": 15, "disagree": 0}, "on_each_pair's_order": {"agree": 43, "disagree": 8, "too_close_to_tell": 52}}, "optB88-vdW against r²SCAN+rVV10": {"on_each_member's_sign": {"agree": 14, "disagree": 0}, "on_each_pair's_order": {"agree": 40, "disagree": 8, "too_close_to_tell": 43}, "mean_difference": 26.8, "mean_absolute_difference_as_percent_of_the_mean_size": 12.4, "mean_absolute_difference_in_changes_between_members_as_percent_of_their_mean_size": 127.2}, "rev-vdW-DF2 against r²SCAN+rVV10": {"on_each_member's_sign": {"agree": 13, "disagree": 0}, "on_each_pair's_order": {"agree": 41, "disagree": 0, "too_close_to_tell": 37}, "mean_difference": -15.4, "mean_absolute_difference_as_percent_of_the_mean_size": 5.9, "mean_absolute_difference_in_changes_between_members_as_percent_of_their_mean_size": 47.8}}}, {"quantity": "the width of the film's window of self-limited growth up to 400 °C, in K (25 for each temperature in it)", "methods_and_checks": ["Our own mean-field simulations of thermal ALD on one face of the film, every 25 °C from 50 to 650 °C, with rate constants from plane-wave DFT: rev-vdW-DF2's structures and vibrations, and each functional's single points. Doses are 10 Pa of the precursor for 2 s and 100 Pa of each co-reactant for 10 s. optB88-vdW is close kin to rev-vdW-DF2, and RPBE has no dispersion, which can give a molecule a false barrier to landing. The model has only the film's own surface and buries free carbon only where a quantity says so, so it can miss the decomposition that ends a real window. It assumes that by-products never return, so that an uphill cycle can run, that a dose of Si or B limits itself, and that just one layer of a compound film can react in a cycle, and mixes freely. It also assumes that H and a co-reactant's own species don't crowd the precursor's, though in DFT's layers they do. Many windows rest on that, so a note gives rev-vdW-DF2's value with shared crowding where it differs. Each cycle has its own list of steps, whose choice can change a carbon-bearing precursor's growth hundreds of times, and decide whether there is any. A full layer can jam, since a step's products need their whole size in it, which can give a false lack of growth. Growth can be very sensitive to those sizes: making one residue 7% smaller cut one cycle's a hundredfold, and giving fragments that differ only in H their own sizes, in place of one, moved some onsets by over 200 K, in several functionals alike. Growth counts as the film's where it's near its composition, the precursor doesn't go on depositing with its residues, and no one foreign solid stays favoured, with over one atom a nm² of its foreign elements on the face, through all the doses (in unlimited growth, the precursor's) of the last cycle, or of most of the last ones where they swing. One usually is after some dose, so a real film may be impure. Growth doesn't count as self-limited where a longer dose of the precursor, or of a co-reactant with Al or Zn, was found to raise the deposit steeply, to several layers. All four functionals put every checked deposition from a halide, a carbonyl or RuO4 too far uphill, by about half of its enthalpy's mean size, so a lack of growth, or etching, may be false even where they agree. This model missed our pass mark against published processes (70% of each outcome right, and temperatures within 50 K, better than guessing their median and 75% in order). So did an earlier version, whose cases guided its changes. It ran at its own doses, on flat faces, and is fitted to no case, but wasn't built blind to any. Growth counted, self-limited or not, at any temperature that the paper tried, unless one foreign solid stayed favoured. The figures are rev-vdW-DF2's. Its new cases are too few for a pass. Of 6 processes that grew the metal, it grew it in 3, but all of those are just old cases with one more dose. In 6 that grew an oxide or a nitride, it grew no metal, but nothing else either. For 7 precursors, its temperatures of decomposition were a mean 219 K from the published ones (42% of the absolute temperature; +162 K with its sign), or 120 K (23%; +40 K) if their carbon can become graphite, against 85 K for guessing their median. Many of the published ones are only upper bounds, and one is disputed. On the old cases, which are no test of the changes, it grew the metal in 19 of the 24 that did (RPBE in 4, and rev-vdW-DF2 in 2 if every adsorbate crowds every other), and wrongly in 3 of the 11 that didn't. It was off by 78 K (16%; +58 K) in 18 lowest reported temperatures of growth, against 47 K for guessing, and by 267 K (50%; +255 K) in 8 of decomposition, or 126 K (24%; +37 K) with graphite, against 86 K. Temperatures outside 50 to 650 °C count as those ends, and without graphite 9 of the 15 precursors didn't decompose below 650 °C. Most of the processes that grew the metal burn the ligands of Ru, Rh or Ir, and none confirms the model's growth from a chloride, or of a silicide or an aluminide. The model also missed our pass mark on published processes for Co, Cu, Ni, Pt, W and four nitrides, with no silicide or aluminide among them. They were listed beforehand, but the model was then changed after runs on closely related cycles, and a few weren't calculated. In rev-vdW-DF2 it grew the metal in 13 of 15 that did (7 if every adsorbate crowds every other, and 4 in RPBE), though two of those were only a Cu precursor's own decomposition. The count stayed at 13 until more of nitrogen's steps were added, which made it 14, but that came after these results had been seen, so the gain is no test. It grew the metal in just 2 of 12 more that had been set aside as poorer tests. It grew a conducting nitride in 2 of 10 that did, and only from 450 °C. Of 28 that gave an oxide, another nitride or nothing, it wrongly grew the conductor in 11 (4 with that crowding), and nothing in 14. With O₂ or O₃ as the only co-reactant, all 12 processes of Co, Cu, Ni and W really gave oxides, but it gave the metal in 7. It was off by a mean 122 K (23% of the absolute temperature; +89 K with its sign) in 11 lowest reported temperatures of growth, most of all on the nitrides, against 79 K for guessing their median. In 11 temperatures of decomposition, many only bounds and none on Cu or Ni, it was off by 264 K (51%; +264 K), or 135 K (26%; +84 K) with graphite, against 66 K. Those figures count as 650 °C the 2 that didn't grow below that, and the 7 that didn't decompose (1 with graphite)."], "members": [{"member": "(CH3)2NNH2", "note": "The precursor's carbon has no sink in the model's main runs, so any that stays shuts the face, and limits the growth by assumption. A lack of deposition by the precursor alone, or a window's upper end, is therefore no sign that it's stable. In the other limit, if its carbon can also become graphite with no barrier, which may be too easy, the precursor alone first goes on depositing at 400 °C in rev-vdW-DF2. Only bare C atoms and chains become graphite, so any other fragments can jam the face, and delay that by over 100 K. ", "rev-vdW-DF2": 0.0, "r²SCAN+rVV10": 0.0, "optB88-vdW": 0.0, "RPBE": 0.0}, {"member": "(CH3)3CNH2", "note": "The precursor's carbon has no sink in the model's main runs, so any that stays shuts the face, and limits the growth by assumption. A lack of deposition by the precursor alone, or a window's upper end, is therefore no sign that it's stable. In the other limit, if its carbon can also become graphite with no barrier, which may be too easy, the precursor alone first goes on depositing at 400 °C in rev-vdW-DF2. Only bare C atoms and chains become graphite, so any other fragments can jam the face, and delay that by over 100 K.", "rev-vdW-DF2": 0.0, "r²SCAN+rVV10": 0.0, "optB88-vdW": 0.0, "RPBE": 0.0}, {"member": "CH3CH(CH3)OH", "note": "The precursor's carbon has no sink in the model's main runs, so any that stays shuts the face, and limits the growth by assumption. A lack of deposition by the precursor alone, or a window's upper end, is therefore no sign that it's stable. In the other limit, if its carbon can also become graphite with no barrier, which may be too easy, the precursor alone first goes on depositing at 400 °C in rev-vdW-DF2. Only bare C atoms and chains become graphite, so any other fragments can jam the face, and delay that by over 100 K.", "rev-vdW-DF2": 0.0, "r²SCAN+rVV10": 0.0, "optB88-vdW": 0.0, "RPBE": 0.0}, {"member": "CH3CH2I and then H2", "note": "The precursor's carbon has no sink in the model's main runs, so any that stays shuts the face, and limits the growth by assumption. A lack of deposition by the precursor alone, or a window's upper end, is therefore no sign that it's stable. In the other limit, if its carbon can also become graphite with no barrier, which may be too easy, the precursor alone first goes on depositing at 400 °C in rev-vdW-DF2. Only bare C atoms and chains become graphite, so any other fragments can jam the face, and delay that by over 100 K. At 325 °C in r²SCAN+rVV10 the cycles don't settle, but swing, and their mean is given. Such swings need the model's uniform layer, and may not be real.", "rev-vdW-DF2": 0.0, "r²SCAN+rVV10": 75.0, "optB88-vdW": 0.0, "RPBE": 0.0}, {"member": "CH3CH2OH", "note": "The precursor's carbon has no sink in the model's main runs, so any that stays shuts the face, and limits the growth by assumption. A lack of deposition by the precursor alone, or a window's upper end, is therefore no sign that it's stable. In the other limit, if its carbon can also become graphite with no barrier, which may be too easy, the precursor alone first goes on depositing at 400 °C in rev-vdW-DF2. Only bare C atoms and chains become graphite, so any other fragments can jam the face, and delay that by over 100 K.", "rev-vdW-DF2": 0.0, "r²SCAN+rVV10": 0.0, "optB88-vdW": 0.0, "RPBE": 0.0}, {"member": "CH3OH", "note": "The precursor's carbon has no sink in the model's main runs, so any that stays shuts the face, and limits the growth by assumption. A lack of deposition by the precursor alone, or a window's upper end, is therefore no sign that it's stable. In the other limit, if its carbon can also become graphite with no barrier, which may be too easy, the precursor alone first goes on depositing at 400 °C in rev-vdW-DF2. Only bare C atoms and chains become graphite, so any other fragments can jam the face, and delay that by over 100 K.", "rev-vdW-DF2": 0.0, "r²SCAN+rVV10": 0.0, "optB88-vdW": 0.0, "RPBE": 0.0}, {"member": "H2", "note": "The precursor's carbon has no sink in the model's main runs, so any that stays shuts the face, and limits the growth by assumption. A lack of deposition by the precursor alone, or a window's upper end, is therefore no sign that it's stable. In the other limit, if its carbon can also become graphite with no barrier, which may be too easy, the precursor alone first goes on depositing at 400 °C in rev-vdW-DF2. Only bare C atoms and chains become graphite, so any other fragments can jam the face, and delay that by over 100 K.", "rev-vdW-DF2": 0.0, "r²SCAN+rVV10": 100.0, "optB88-vdW": 0.0, "RPBE": 0.0}, {"member": "H2O", "note": "The precursor's carbon has no sink in the model's main runs, so any that stays shuts the face, and limits the growth by assumption. A lack of deposition by the precursor alone, or a window's upper end, is therefore no sign that it's stable. In the other limit, if its carbon can also become graphite with no barrier, which may be too easy, the precursor alone first goes on depositing at 400 °C in rev-vdW-DF2. Only bare C atoms and chains become graphite, so any other fragments can jam the face, and delay that by over 100 K. At 375 °C in rev-vdW-DF2; 425 °C in r²SCAN+rVV10 the cycles don't settle, but swing, and their mean is given. Such swings need the model's uniform layer, and may not be real.", "rev-vdW-DF2": 0.0, "r²SCAN+rVV10": 0.0, "optB88-vdW": 0.0, "RPBE": 0.0}, {"member": "H2O2", "note": "With shared crowding, 0 K. At 325 °C rev-vdW-DF2 favours solid C after Ir(MeCp)(cod), by 0.92 eV an atom; and IrO2 after H2O2, by 0.41 eV an atom. The model keeps such atoms on top, for another dose to remove, so a real film may be less pure, or that solid. The precursor's carbon has no sink in the model's main runs, so any that stays shuts the face, and limits the growth by assumption. A lack of deposition by the precursor alone, or a window's upper end, is therefore no sign that it's stable. In the other limit, if its carbon can also become graphite with no barrier, which may be too easy, the precursor alone first goes on depositing at 400 °C in rev-vdW-DF2. Only bare C atoms and chains become graphite, so any other fragments can jam the face, and delay that by over 100 K. IrO2 or IrO3 leaves as fast as its vapour pressure in the model allows at 325 to 600 and 650 °C in rev-vdW-DF2; 500 to 650 °C in r²SCAN+rVV10; 325 to 650 °C in optB88-vdW. That rate is an upper bound, and the pressure can be several powers of ten off, so any etching, onset or end of growth there is unsure. Up to 400 °C the film is etched as IrO3 in only some functionals (375 to 400 °C in rev-vdW-DF2; 400 °C in optB88-vdW; 100 to 400 °C in RPBE), so that may be their error. At 100 °C that gas's vapour pressure is about 1e-16 Pa in rev-vdW-DF2, 1e-25 Pa in r²SCAN+rVV10, 1e-17 Pa in optB88-vdW and 1e3 Pa in RPBE.", "rev-vdW-DF2": 75.0, "r²SCAN+rVV10": 100.0, "optB88-vdW": 100.0, "RPBE": 0.0}, {"member": "HCHO", "note": "The precursor's carbon has no sink in the model's main runs, so any that stays shuts the face, and limits the growth by assumption. A lack of deposition by the precursor alone, or a window's upper end, is therefore no sign that it's stable. In the other limit, if its carbon can also become graphite with no barrier, which may be too easy, the precursor alone first goes on depositing at 400 °C in rev-vdW-DF2. Only bare C atoms and chains become graphite, so any other fragments can jam the face, and delay that by over 100 K.", "rev-vdW-DF2": 0.0, "r²SCAN+rVV10": 0.0, "optB88-vdW": 0.0, "RPBE": 0.0}, {"member": "HCOOH", "note": "The precursor's carbon has no sink in the model's main runs, so any that stays shuts the face, and limits the growth by assumption. A lack of deposition by the precursor alone, or a window's upper end, is therefore no sign that it's stable. In the other limit, if its carbon can also become graphite with no barrier, which may be too easy, the precursor alone first goes on depositing at 400 °C in rev-vdW-DF2. Only bare C atoms and chains become graphite, so any other fragments can jam the face, and delay that by over 100 K. ", "rev-vdW-DF2": 0.0, "r²SCAN+rVV10": 0.0, "optB88-vdW": 0.0, "RPBE": 0.0}, {"member": "HI and then H2", "note": "The precursor's carbon has no sink in the model's main runs, so any that stays shuts the face, and limits the growth by assumption. A lack of deposition by the precursor alone, or a window's upper end, is therefore no sign that it's stable. In the other limit, if its carbon can also become graphite with no barrier, which may be too easy, the precursor alone first goes on depositing at 400 °C in rev-vdW-DF2. Only bare C atoms and chains become graphite, so any other fragments can jam the face, and delay that by over 100 K.", "rev-vdW-DF2": 0.0, "r²SCAN+rVV10": 100.0, "optB88-vdW": 0.0, "RPBE": 0.0}, {"member": "N2H4", "note": "With shared crowding, 0 K. At 375 °C, in most or all of the last cycles, rev-vdW-DF2 favours solid C after Ir(MeCp)(cod), by 0.69 eV an atom. The model keeps such atoms on top, for another dose to remove, so a real film may be less pure, or that solid. The precursor's carbon has no sink in the model's main runs, so any that stays shuts the face, and limits the growth by assumption. A lack of deposition by the precursor alone, or a window's upper end, is therefore no sign that it's stable. In the other limit, if its carbon can also become graphite with no barrier, which may be too easy, the precursor alone first goes on depositing at 400 °C in rev-vdW-DF2. Only bare C atoms and chains become graphite, so any other fragments can jam the face, and delay that by over 100 K. At 375 to 400 °C in rev-vdW-DF2; 400 °C in r²SCAN+rVV10; 400 °C in optB88-vdW the cycles don't settle, but swing, and their mean is given. Such swings need the model's uniform layer, and may not be real. Near or below the simulated amounts of NH*, DFT's layers rebuild the face or react, so their saturation is unsure, and a real face may go on reacting.", "rev-vdW-DF2": 25.0, "r²SCAN+rVV10": 0.0, "optB88-vdW": 0.0, "RPBE": 0.0}, {"member": "N2O", "note": "With shared crowding, 0 K. At 350 °C rev-vdW-DF2 favours solid C after Ir(MeCp)(cod), by 0.85 eV an atom; and IrO2 after N2O, by 0.17 eV an atom. The model keeps such atoms on top, for another dose to remove, so a real film may be less pure, or that solid. The precursor's carbon has no sink in the model's main runs, so any that stays shuts the face, and limits the growth by assumption. A lack of deposition by the precursor alone, or a window's upper end, is therefore no sign that it's stable. In the other limit, if its carbon can also become graphite with no barrier, which may be too easy, the precursor alone first goes on depositing at 400 °C in rev-vdW-DF2. Only bare C atoms and chains become graphite, so any other fragments can jam the face, and delay that by over 100 K. IrO3 leaves as fast as its vapour pressure in the model allows at 350 to 400 °C in rev-vdW-DF2; 500 to 625 °C in r²SCAN+rVV10; 350 to 475 °C in optB88-vdW. That rate is an upper bound, and the pressure can be several powers of ten off, so any etching, onset or end of growth there is unsure. Up to 400 °C the film is etched as IrO3 in only some functionals (400 °C in rev-vdW-DF2; 400 °C in optB88-vdW; 350 to 400 °C in RPBE), so that may be their error. At 350 °C that gas's vapour pressure is about 1e-5 Pa in rev-vdW-DF2, 1e-10 Pa in r²SCAN+rVV10, 1e-6 Pa in optB88-vdW and 1e6 Pa in RPBE.", "rev-vdW-DF2": 75.0, "r²SCAN+rVV10": 75.0, "optB88-vdW": 75.0, "RPBE": 0.0}, {"member": "NH3", "note": "The precursor's carbon has no sink in the model's main runs, so any that stays shuts the face, and limits the growth by assumption. A lack of deposition by the precursor alone, or a window's upper end, is therefore no sign that it's stable. In the other limit, if its carbon can also become graphite with no barrier, which may be too easy, the precursor alone first goes on depositing at 400 °C in rev-vdW-DF2. Only bare C atoms and chains become graphite, so any other fragments can jam the face, and delay that by over 100 K. At 500 °C in rev-vdW-DF2; 575 °C in r²SCAN+rVV10 the cycles don't settle, but swing, and their mean is given. Such swings need the model's uniform layer, and may not be real.", "rev-vdW-DF2": 0.0, "r²SCAN+rVV10": 0.0, "optB88-vdW": 0.0, "RPBE": 0.0}, {"member": "NH3 and then H2", "note": "With shared crowding, 0 K. The precursor's own deposition leaves 0 K of rev-vdW-DF2's window if its carbon can also become graphite with no barrier. At 400 °C, in most or all of the last cycles, rev-vdW-DF2 favours solid C after Ir(MeCp)(cod), by 0.86 eV an atom. The model keeps such atoms on top, for another dose to remove, so a real film may be less pure, or that solid. The precursor's carbon has no sink in the model's main runs, so any that stays shuts the face, and limits the growth by assumption. A lack of deposition by the precursor alone, or a window's upper end, is therefore no sign that it's stable. In the other limit, if its carbon can also become graphite with no barrier, which may be too easy, the precursor alone first goes on depositing at 400 °C in rev-vdW-DF2. Only bare C atoms and chains become graphite, so any other fragments can jam the face, and delay that by over 100 K. At 400 °C in rev-vdW-DF2; 400 °C in optB88-vdW the cycles don't settle, but swing, and their mean is given. Such swings need the model's uniform layer, and may not be real.", "rev-vdW-DF2": 25.0, "r²SCAN+rVV10": 100.0, "optB88-vdW": 25.0, "RPBE": 0.0}, {"member": "O2", "note": "With shared crowding, 0 K. At 325 °C rev-vdW-DF2 favours solid C after Ir(MeCp)(cod), by 0.91 eV an atom; and IrO2 after O2, by 0.40 eV an atom. The model keeps such atoms on top, for another dose to remove, so a real film may be less pure, or that solid. The precursor's carbon has no sink in the model's main runs, so any that stays shuts the face, and limits the growth by assumption. A lack of deposition by the precursor alone, or a window's upper end, is therefore no sign that it's stable. In the other limit, if its carbon can also become graphite with no barrier, which may be too easy, the precursor alone first goes on depositing at 400 °C in rev-vdW-DF2. Only bare C atoms and chains become graphite, so any other fragments can jam the face, and delay that by over 100 K. IrO2 or IrO3 leaves as fast as its vapour pressure in the model allows at 325 to 650 °C in rev-vdW-DF2; 500 to 650 °C in r²SCAN+rVV10; 325 to 650 °C in optB88-vdW. That rate is an upper bound, and the pressure can be several powers of ten off, so any etching, onset or end of growth there is unsure. Up to 400 °C the film is etched as IrO3 in only some functionals (375 to 400 °C in rev-vdW-DF2; 400 °C in optB88-vdW; 50 to 400 °C in RPBE), so that may be their error. At 50 °C that gas's vapour pressure is about 1e-21 Pa in rev-vdW-DF2, 1e-30 Pa in r²SCAN+rVV10, 1e-22 Pa in optB88-vdW and 1e2 Pa in RPBE.", "rev-vdW-DF2": 75.0, "r²SCAN+rVV10": 100.0, "optB88-vdW": 100.0, "RPBE": 0.0}, {"member": "O2 and then CH3OH", "note": "With shared crowding, 0 K. At 325 °C rev-vdW-DF2 favours solid C after Ir(MeCp)(cod), by 0.78 eV an atom; and IrO2 after O2, by 0.40 eV an atom; and C after CH3OH, by 0.61 eV an atom. The model keeps such atoms on top, for another dose to remove, so a real film may be less pure, or that solid. The precursor's carbon has no sink in the model's main runs, so any that stays shuts the face, and limits the growth by assumption. A lack of deposition by the precursor alone, or a window's upper end, is therefore no sign that it's stable. In the other limit, if its carbon can also become graphite with no barrier, which may be too easy, the precursor alone first goes on depositing at 400 °C in rev-vdW-DF2. Only bare C atoms and chains become graphite, so any other fragments can jam the face, and delay that by over 100 K. IrO2 or IrO3 leaves as fast as its vapour pressure in the model allows at 325 to 650 °C in rev-vdW-DF2; 500 to 650 °C in r²SCAN+rVV10; 325 to 650 °C in optB88-vdW. That rate is an upper bound, and the pressure can be several powers of ten off, so any etching, onset or end of growth there is unsure. Up to 400 °C the film is etched as IrO3 in only some functionals (350 to 400 °C in rev-vdW-DF2; 375 to 400 °C in optB88-vdW; 50 to 400 °C in RPBE), so that may be their error. At 50 °C that gas's vapour pressure is about 1e-21 Pa in rev-vdW-DF2, 1e-30 Pa in r²SCAN+rVV10, 1e-22 Pa in optB88-vdW and 1e2 Pa in RPBE.", "rev-vdW-DF2": 50.0, "r²SCAN+rVV10": 75.0, "optB88-vdW": 0.0, "RPBE": 0.0}, {"member": "O2 and then H2", "note": "With shared crowding, 0 K. At 325 °C rev-vdW-DF2 favours solid C after Ir(MeCp)(cod), by 0.84 eV an atom; and IrO2 after O2, by 0.40 eV an atom. The model keeps such atoms on top, for another dose to remove, so a real film may be less pure, or that solid. The precursor's carbon has no sink in the model's main runs, so any that stays shuts the face, and limits the growth by assumption. A lack of deposition by the precursor alone, or a window's upper end, is therefore no sign that it's stable. In the other limit, if its carbon can also become graphite with no barrier, which may be too easy, the precursor alone first goes on depositing at 400 °C in rev-vdW-DF2. Only bare C atoms and chains become graphite, so any other fragments can jam the face, and delay that by over 100 K. IrO2 or IrO3 leaves as fast as its vapour pressure in the model allows at 325 to 650 °C in rev-vdW-DF2; 500 to 650 °C in r²SCAN+rVV10; 325 to 650 °C in optB88-vdW. That rate is an upper bound, and the pressure can be several powers of ten off, so any etching, onset or end of growth there is unsure. Up to 400 °C the film is etched as IrO3 in only some functionals (375 to 400 °C in rev-vdW-DF2; 400 °C in optB88-vdW; 50 to 400 °C in RPBE), so that may be their error. At 50 °C that gas's vapour pressure is about 1e-21 Pa in rev-vdW-DF2, 1e-30 Pa in r²SCAN+rVV10, 1e-22 Pa in optB88-vdW and 1e2 Pa in RPBE.", "rev-vdW-DF2": 100.0, "r²SCAN+rVV10": 150.0, "optB88-vdW": 125.0, "RPBE": 0.0}, {"member": "O2 and then NH3", "note": "With shared crowding, 0 K. At 325 °C rev-vdW-DF2 favours solid C after Ir(MeCp)(cod), by 0.84 eV an atom; and IrO2 after O2, by 0.40 eV an atom. The model keeps such atoms on top, for another dose to remove, so a real film may be less pure, or that solid. The precursor's carbon has no sink in the model's main runs, so any that stays shuts the face, and limits the growth by assumption. A lack of deposition by the precursor alone, or a window's upper end, is therefore no sign that it's stable. In the other limit, if its carbon can also become graphite with no barrier, which may be too easy, the precursor alone first goes on depositing at 400 °C in rev-vdW-DF2. Only bare C atoms and chains become graphite, so any other fragments can jam the face, and delay that by over 100 K. IrO2 or IrO3 leaves as fast as its vapour pressure in the model allows at 325 to 650 °C in rev-vdW-DF2; 500 to 650 °C in r²SCAN+rVV10; 325 to 650 °C in optB88-vdW. That rate is an upper bound, and the pressure can be several powers of ten off, so any etching, onset or end of growth there is unsure. Up to 400 °C the film is etched as IrO3 in only some functionals (375 to 400 °C in rev-vdW-DF2; 400 °C in optB88-vdW; 50 to 400 °C in RPBE), so that may be their error. At 50 °C that gas's vapour pressure is about 1e-21 Pa in rev-vdW-DF2, 1e-30 Pa in r²SCAN+rVV10, 1e-22 Pa in optB88-vdW and 1e2 Pa in RPBE.", "rev-vdW-DF2": 75.0, "r²SCAN+rVV10": 100.0, "optB88-vdW": 100.0, "RPBE": 0.0}, {"member": "O3", "note": "With shared crowding, 0 K. At 350 °C rev-vdW-DF2 favours solid C after Ir(MeCp)(cod), by 0.85 eV an atom; and IrO2 after O3, by 0.95 eV an atom. The model keeps such atoms on top, for another dose to remove, so a real film may be less pure, or that solid. The precursor's carbon has no sink in the model's main runs, so any that stays shuts the face, and limits the growth by assumption. A lack of deposition by the precursor alone, or a window's upper end, is therefore no sign that it's stable. In the other limit, if its carbon can also become graphite with no barrier, which may be too easy, the precursor alone first goes on depositing at 400 °C in rev-vdW-DF2. Only bare C atoms and chains become graphite, so any other fragments can jam the face, and delay that by over 100 K. IrO2 or IrO3 leaves as fast as its vapour pressure in the model allows at 325 to 350 and 425 to 650 °C in rev-vdW-DF2; 500 to 650 °C in r²SCAN+rVV10; 325 to 650 °C in optB88-vdW. That rate is an upper bound, and the pressure can be several powers of ten off, so any etching, onset or end of growth there is unsure. Up to 400 °C the film is etched as IrO3 in only some functionals (400 °C in rev-vdW-DF2; 400 °C in optB88-vdW; 50 to 400 °C in RPBE), so that may be their error. At 50 °C that gas's vapour pressure is about 1e-21 Pa in rev-vdW-DF2, 1e-30 Pa in r²SCAN+rVV10, 1e-22 Pa in optB88-vdW and 1e2 Pa in RPBE. Near or below the simulated amounts of O*, DFT's layers rebuild the face or react, so their saturation is unsure, and a real face may go on reacting.", "rev-vdW-DF2": 100.0, "r²SCAN+rVV10": 100.0, "optB88-vdW": 100.0, "RPBE": 0.0}, {"member": "O3 and then H2", "note": "With shared crowding, 0 K. At 325 °C rev-vdW-DF2 favours solid C after Ir(MeCp)(cod), by 0.84 eV an atom; and IrO2 after O3, by 0.97 eV an atom. The model keeps such atoms on top, for another dose to remove, so a real film may be less pure, or that solid. The precursor's carbon has no sink in the model's main runs, so any that stays shuts the face, and limits the growth by assumption. A lack of deposition by the precursor alone, or a window's upper end, is therefore no sign that it's stable. In the other limit, if its carbon can also become graphite with no barrier, which may be too easy, the precursor alone first goes on depositing at 400 °C in rev-vdW-DF2. Only bare C atoms and chains become graphite, so any other fragments can jam the face, and delay that by over 100 K. IrO2 or IrO3 leaves as fast as its vapour pressure in the model allows at 325 to 350 and 425 to 650 °C in rev-vdW-DF2; 500 to 650 °C in r²SCAN+rVV10; 325 to 650 °C in optB88-vdW. That rate is an upper bound, and the pressure can be several powers of ten off, so any etching, onset or end of growth there is unsure. Up to 400 °C the film is etched as IrO3 in only some functionals (400 °C in rev-vdW-DF2; 400 °C in optB88-vdW; 50 to 400 °C in RPBE), so that may be their error. At 50 °C that gas's vapour pressure is about 1e-21 Pa in rev-vdW-DF2, 1e-30 Pa in r²SCAN+rVV10, 1e-22 Pa in optB88-vdW and 1e2 Pa in RPBE.", "rev-vdW-DF2": 125.0, "r²SCAN+rVV10": 150.0, "optB88-vdW": 125.0, "RPBE": 0.0}, {"member": "chd", "note": "The precursor's carbon has no sink in the model's main runs, so any that stays shuts the face, and limits the growth by assumption. A lack of deposition by the precursor alone, or a window's upper end, is therefore no sign that it's stable. In the other limit, if its carbon can also become graphite with no barrier, which may be too easy, the precursor alone first goes on depositing at 400 °C in rev-vdW-DF2. Only bare C atoms and chains become graphite, so any other fragments can jam the face, and delay that by over 100 K.", "rev-vdW-DF2": 0.0, "r²SCAN+rVV10": 0.0, "optB88-vdW": 0.0, "RPBE": 0.0}], "agreement": {"margin": 25.0, "all methods but RPBE": {"on_each_member's_sign": {"agree": 7, "disagree": 0, "too_close_to_tell": 16}, "on_each_pair's_order": {"agree": 88, "disagree": 0, "too_close_to_tell": 165}}, "all methods": {"on_each_member's_sign": {"agree": 0, "disagree": 0, "too_close_to_tell": 23}, "on_each_pair's_order": {"agree": 0, "disagree": 0, "too_close_to_tell": 253}}, "r²SCAN+rVV10 against rev-vdW-DF2": {"on_each_member's_sign": {"agree": 8, "disagree": 0, "too_close_to_tell": 15}, "on_each_pair's_order": {"agree": 101, "disagree": 0, "too_close_to_tell": 152}, "mean_difference": 21.7, "mean_absolute_difference_as_percent_of_the_mean_size": 75.9, "mean_absolute_difference_in_changes_between_members_as_percent_of_their_mean_size": 81.1}, "optB88-vdW against rev-vdW-DF2": {"on_each_member's_sign": {"agree": 7, "disagree": 0, "too_close_to_tell": 16}, "on_each_pair's_order": {"agree": 109, "disagree": 0, "too_close_to_tell": 144}, "mean_difference": 1.09, "mean_absolute_difference_as_percent_of_the_mean_size": 24.1, "mean_absolute_difference_in_changes_between_members_as_percent_of_their_mean_size": 31.5}, "RPBE against rev-vdW-DF2": {"on_each_member's_sign": {"agree": 0, "disagree": 0, "too_close_to_tell": 23}, "on_each_pair's_order": {"agree": 0, "disagree": 0, "too_close_to_tell": 253}, "mean_difference": -31.5, "mean_absolute_difference_as_percent_of_the_mean_size": 100.0, "mean_absolute_difference_in_changes_between_members_as_percent_of_their_mean_size": 100.0}}}]}